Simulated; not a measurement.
{"property": "how strain changes a point defect's energies", "host": "zircon-type ZrSiO4", "formula": "ZrSiO4", "defect": "a vacancy of O paired with a vacancy of O", "symbol": "v_O–v_O", "method": "Plane-wave PAW DFT, in a supercell of 180 sites with one k-point away from Γ, Gaussian smearing of 0.01 eV and no symmetry, at 0 K and without vibrations, dispersion or spin–orbit coupling. Each charge starts from its own lowest site, structure and spin, which a search of many sites, rebonded shapes and random moves had found in r²SCAN and HSE06, without strain and with an older build. HSE06 relaxed the atoms to 0.005 eV/Å without strain, and to 0.01 at each strain of the series. DD-r²SCAN and r²SCAN each moved the atoms again, without strain. Each method has its own lattice and elastic constants, and its cutoff's middle is 510 eV in HSE06, 570 eV in DD-r²SCAN and 570 eV in r²SCAN. DD-r²SCAN is a dielectric-dependent global hybrid on r²SCAN, whose 25.7% of exact exchange is the inverse of r²SCAN's optical permittivity. Each relaxed cell was searched for lower electronic states, with an open shell's net spin held. A strained one starts from the unstrained structure and magnetic order, so another form may come lower under strain. Dipoles come from the stress less the perfect supercell's, averaged over the defect's own symmetry. Charged formation energies have Kumagai and Oba's correction, with r²SCAN's static permittivity and its slope in the strain. Their dipoles take the band edge's own slope, in place of the program's estimated offset.", "known_error": "Against measurements, and as a share of their mean size, HSE06 missed the volumes of 12 dopants in Si, Ge, GaAs and diamond by 20% on average, the pressure shifts of 16 levels in Si, Ge, GaAs and InP by 19%, and the traceless dipoles of 6 defects in Si and diamond by 26%, with every clear sign right. Most of those levels' shifts are largely the band's own. No other host was checked, and so no oxide or nitride.", "definitions": "Strain and stress are positive in tension. The conventional cell's a lies along x and its b in the plane of x and y, and tensors are listed as xx, yy, zz, yz, xz and xy. The elastic dipole is minus the formation energy's slope in the strain, with the atoms' chemical potentials fixed. The relaxation volume is that energy's slope in the pressure, where 1 Å³ is 6.24 meV/GPa. It's the crystal's change of volume at a fixed number of sites. An atom's listed neighbours are only its nearest, and may leave out bonds that are over about a tenth longer. So these volumes and the series leave out the new site that a vacancy's atom may take elsewhere, which its formation volume and enthalpy would include. A charged defect's values depend on where its electrons go, and have the Fermi level tied to the valence band's top unless they name the conduction band. Where a strain splits either edge, dipoles and slopes take its mean, while the series takes the highest valence state and the lowest conduction one. Under biaxial strain the crystal is a film on the named plane with a free face, and under uniaxial stress a bar along the named direction with free sides, both by linear elasticity. Slopes are for the printed orientation under each equivalent plane or direction. The series takes at each sign the one that lowers the energy most, as if the defect could turn. Each charge is oriented and turned by itself, so the difference of two charges' printed slopes needn't be a level's. The values hold only for the printed form and its copies under the host's symmetry. Any form on an unlike site or along an unlike bond wasn't strained, though it can lie close in energy and have slopes of the other sign.", "notes": ["By the search it can also take the charge -3 and -2, at which it wasn't strained.", "All the methods share a supercell and k-point that needn't have the host's symmetry. Where an unpaired electron has nearly equal orbitals to choose from, that can pick one or turn the dipole.", "In HSE06 the correction for the charge's images gives +4 Å³ of the relaxation volume of the charge +4, which is less sure for that."], "host_crystal": {"space_group": "I4_1/amd", "a_b_c_Å": {"HSE06": [6.616, 6.616, 5.966], "DD-r²SCAN": [6.585, 6.585, 5.952], "r²SCAN": [6.623, 6.623, 5.988]}, "volume_per_atom_Å3": {"HSE06": 10.88, "DD-r²SCAN": 10.75, "r²SCAN": 10.94}, "bulk_modulus_GPa": {"HSE06": 223, "DD-r²SCAN": 238, "r²SCAN": 223}, "elastic_constants_in_HSE06_GPa": {"C11": 415, "C12": 65, "C13": 156, "C33": 491, "C44": 111, "C66": 50}, "band_gap_eV": {"HSE06": 6.49, "DD-r²SCAN": 7.79, "r²SCAN": 5.24}, "gap_under_pressure_meV_per_GPa": {"HSE06": 27.5, "DD-r²SCAN": 26.8, "r²SCAN": 27.6}, "dipole_to_add_per_unit_charge_for_the_conduction_band_in_HSE06_eV": [6.3, 6.3, 5.6, 0.0, 0.0, 0.0]}, "states": [{"charge": 4, "net_spin_μB": 0, "structure_in_HSE06": {"point_group_within_0.1_Å": "2", "in_words": "One Si lies between the sites, with 4 O at 1.59 to 1.69 Å. A site of Si, which in the perfect crystal has 4 neighbours at a mean 1.62 Å, is empty, with 2 O at 1.65 to 1.66 Å from its middle. A site of O, which in the perfect crystal has 3 neighbours at a mean 2.01 Å, is empty, with 2 Zr at 2.32 to 2.43 Å from its middle. A site of O, which in the perfect crystal has 3 neighbours at a mean 2.01 Å, is empty, with 2 Zr at 2.33 to 2.42 Å from its middle. The host's other largest moves are O by 0.47 Å and O by 0.46 Å.", "nearest_atoms_Å": ["Si 1.23 1.24 0.00", "O 0.14 1.19 -1.15", "O 1.17 0.15 1.15", "O 1.18 2.85 0.50", "O 2.84 1.18 -0.49", "Zr 0.00 -3.51 -1.48", "Zr -3.51 0.00 1.49", "Zr 0.08 -0.01 3.12", "Zr -0.01 0.09 -3.11"]}, "Bader_charges_and_volumes_in_HSE06": "Si +3.29 e and 2.8 Å³; the perfect host's O -1.53 e and 13.3 Å³; the perfect host's Si +3.30 e and 2.8 Å³; the perfect host's Zr +2.81 e and 9.5 Å³", "elastic_dipole_eV": {"HSE06": [7.6, 7.6, 7.6, -4.8, 4.8, -1.4], "DD-r²SCAN": [8.4, 8.4, 6.3, -5.0, 5.0, -1.5], "r²SCAN": [7.9, 7.9, 6.2, -4.7, 4.7, -1.5]}, "relaxation_volume_Å3": {"HSE06": 5.4, "DD-r²SCAN": 5.3, "r²SCAN": 5.4}, "relaxation_volume_with_the_Fermi_level_at_the_conduction_band_Å3": {"HSE06": 23.1, "DD-r²SCAN": 22.5, "r²SCAN": 23.1}, "slopes_of_the_formation_energy": {"meV_per_%_of_biaxial_strain": {"(0 0 1)": {"HSE06": -103, "DD-r²SCAN": -128, "r²SCAN": -118}}, "meV_per_%_of_strain_under_uniaxial_stress": {"[1 0 0], [0 1 0]": {"HSE06": -49, "DD-r²SCAN": -61, "r²SCAN": -56}}}}, {"charge": 1, "net_spin_μB": 1, "structure_in_HSE06": {"point_group_within_0.04_Å": "mm2", "in_words": "A site of O, which in the perfect crystal has 3 neighbours at a mean 2.01 Å, is empty, with 1 Si at 1.56 Å and 2 Zr at 2.25 to 2.30 Å from its middle. A second has the same distances. The largest moments, in μB, are 0.30 on Si, 0.19 on Zr, 0.13 on Zr and 0.13 on Zr.", "nearest_atoms_Å": ["Si 0.00 0.00 0.97", "Zr 0.00 3.42 -0.42", "Zr 0.00 -3.42 -0.42", "Zr 0.00 0.00 -1.96"]}, "elastic_dipole_eV": {"HSE06": [-5.2, 0.6, -9.3, 0.0, 0.0, 0.0], "DD-r²SCAN": [-5.0, 0.4, -9.9, 0.0, 0.0, 0.0], "r²SCAN": [-4.6, 0.2, -9.3, 0.0, 0.0, 0.0]}, "relaxation_volume_Å3": {"HSE06": -2.7, "DD-r²SCAN": -2.6, "r²SCAN": -2.7}, "relaxation_volume_with_the_Fermi_level_at_the_conduction_band_Å3": {"HSE06": 1.7, "DD-r²SCAN": 1.7, "r²SCAN": 1.8}, "slopes_of_the_formation_energy": {"meV_per_%_of_biaxial_strain": {"(0 0 1)": {"HSE06": -12, "DD-r²SCAN": -17, "r²SCAN": -16}}, "meV_per_%_of_strain_under_uniaxial_stress": {"[1 0 0]": {"HSE06": 24, "DD-r²SCAN": 20, "r²SCAN": 17}, "[0 1 0]": {"HSE06": -36, "DD-r²SCAN": -36, "r²SCAN": -33}}}}, {"charge": 0, "net_spin_μB": 0, "structure_in_HSE06": {"point_group_within_0.1_Å": "mm2", "in_words": "A site of O, which in the perfect crystal has 3 neighbours at a mean 2.01 Å, is empty, with 1 Si at 1.51 Å and 2 Zr at 2.15 to 2.22 Å from its middle. A second has the same distances.", "nearest_atoms_Å": ["Si 0.00 0.00 0.90", "Zr 0.00 3.33 -0.43", "Zr 0.00 -3.33 -0.43", "Zr 0.00 0.00 -1.87"]}, "elastic_dipole_eV": {"HSE06": [-4.4, -4.2, -10.7, 0.0, 0.0, 0.0], "DD-r²SCAN": [-4.1, -4.7, -11.2, 0.0, 0.0, 0.0], "r²SCAN": [-3.9, -4.2, -10.4, 0.0, 0.0, 0.0]}, "relaxation_volume_Å3": {"HSE06": -4.0, "DD-r²SCAN": -3.9, "r²SCAN": -3.9}, "slopes_of_the_formation_energy": {"meV_per_%_of_biaxial_strain": {"(0 0 1)": {"HSE06": 18, "DD-r²SCAN": 18, "r²SCAN": 14}}, "meV_per_%_of_strain_under_uniaxial_stress": {"[1 0 0]": {"HSE06": 9, "DD-r²SCAN": 5, "r²SCAN": 6}, "[0 1 0]": {"HSE06": 8, "DD-r²SCAN": 12, "r²SCAN": 8}}}}], "levels": [{"transition": "(+4/+1)", "notes": ["These charges' lowest forms are different centres, on unlike sites, along unlike axes or with their parts exchanged. So this level and its shifts hold only if the defect can move from one to the other."], "above_the_valence_band_eV": {"HSE06": 3.4, "DD-r²SCAN": 4.05, "r²SCAN": 2.49}, "growth_of_its_distance_from_the_valence_band_meV_per_GPa": {"HSE06": -17, "DD-r²SCAN": -17, "r²SCAN": -17}, "growth_of_its_distance_from_the_conduction_band_meV_per_GPa": {"HSE06": 44, "DD-r²SCAN": 43, "r²SCAN": 44}}, {"transition": "(+1/0)", "above_the_valence_band_eV": {"HSE06": 3.94, "DD-r²SCAN": 4.67, "r²SCAN": 3.09}, "growth_of_its_distance_from_the_valence_band_meV_per_GPa": {"HSE06": -8, "DD-r²SCAN": -8, "r²SCAN": -8}, "growth_of_its_distance_from_the_conduction_band_meV_per_GPa": {"HSE06": 36, "DD-r²SCAN": 35, "r²SCAN": 35}}], "agreement_of_the_methods": "Each of the defect's volumes and slopes has 3 methods. Of the 17 that aren't close to zero, they agree on every sign, and their range is a median 8% of the largest size. They agree on the order of the charges' volumes.", "series_in_HSE06": {"hydrostatic_pressure": {"volume_change_%": [-1.5, 0.0, 1.5], "pressure_GPa": [3.49, 0.0, -3.21], "band_gap_eV": [6.585, 6.493, 6.4], "charge_+4": {"change_in_formation_energy_meV": [111, 0, -126], "the_same_at_the_conduction_band_meV": [478, 0, -499], "mean_distance_from_an_empty_site_of_O_to_its_neighbours_less_any_that_has_left_its_site_Å": [2.353, 2.375, 2.396]}, "charge_+1": {"change_in_formation_energy_meV": [-63, 0, 48], "the_same_at_the_conduction_band_meV": [28, 0, -46], "mean_distance_from_an_empty_site_of_O_to_its_neighbours_Å": [2.016, 2.035, 2.053]}, "charge_0": {"change_in_formation_energy_meV": [-94, 0, 74], "mean_distance_from_an_empty_site_of_O_to_its_neighbours_Å": [1.947, 1.964, 1.98]}, "(+4/+1)_between_different_centres_above_the_valence_band_eV": [3.345, 3.403, 3.461], "(+1/0)_above_the_valence_band_eV": [3.915, 3.945, 3.971]}, "biaxial_strain_on_(0 0 1)": {"strain_%": [-2.0, -1.0, 0.0, 1.0, 2.0], "stress_GPa": [-8.5, -4.03, 0.0, 3.61, 6.8], "volume_change_per_unit_strain": 1.37, "band_gap_eV": [6.677, 6.583, 6.493, 6.401, 6.307], "rise_of_the_valence_top_beyond_its_mean_slope_meV": [0, 2, 0, 2, 7], "charge_+4": {"change_in_formation_energy_meV": [170, 108, 0, -108, -218], "the_same_at_the_conduction_band_meV": [905, 467, 0, -477, -963], "mean_distance_from_an_empty_site_of_O_to_its_neighbours_less_any_that_has_left_its_site_Å": [2.343, 2.359, 2.375, 2.39, 2.405]}, "charge_+1": {"change_in_formation_energy_meV": [-22, 5, 0, -22, -59], "the_same_at_the_conduction_band_meV": [162, 95, 0, -114, -245], "mean_distance_from_an_empty_site_of_O_to_its_neighbours_Å": [2.008, 2.022, 2.035, 2.048, 2.058]}, "charge_0": {"change_in_formation_energy_meV": [-89, -30, 0, 7, -7], "mean_distance_from_an_empty_site_of_O_to_its_neighbours_Å": [1.935, 1.95, 1.964, 1.977, 1.989]}, "(+4/+1)_between_different_centres_above_the_valence_band_eV": [3.339, 3.369, 3.403, 3.432, 3.456], "(+1/0)_above_the_valence_band_eV": [3.877, 3.909, 3.945, 3.973, 3.997]}, "uniaxial_stress_along_[1 0 0]_unless_another_is_named": {"strain_%": [-1.0, 0.0, 1.0], "stress_GPa": [-3.79, 0.0, 3.49], "volume_change_per_unit_strain": 0.65, "band_gap_eV": [6.536, 6.493, 6.449], "charge_+4": {"change_in_formation_energy_meV": [38, 0, -54], "the_same_at_the_conduction_band_meV": [209, 0, -231], "mean_distance_from_an_empty_site_of_O_to_its_neighbours_less_any_that_has_left_its_site_Å": [2.367, 2.375, 2.383]}, "charge_+1": {"direction": ["[1 0 0]", null, "[0 1 0]"], "change_in_formation_energy_meV": [-26, 0, -45], "the_same_at_the_conduction_band_meV": [17, 0, -89], "mean_distance_from_an_empty_site_of_O_to_its_neighbours_Å": [2.04, 2.035, 2.051]}, "charge_0": {"direction": ["[1 0 0]", null, "[0 1 0]"], "change_in_formation_energy_meV": [-11, 0, -1], "mean_distance_from_an_empty_site_of_O_to_its_neighbours_Å": [1.966, 1.964, 1.979]}, "(+4/+1)_between_different_centres_above_the_valence_band_eV": [3.382, 3.403, 3.406], "(+1/0)_above_the_valence_band_eV": [3.959, 3.945, 3.989]}}, "run_times": ["HSE06 relaxation and search for lower states of the perfect supercell, in the DFT code (180 atoms): 40 s on one H100.", "HSE06 relaxation and search for lower states, in the DFT code, 3 runs (178 atoms): 29 to 34 s each on one H200.", "HSE06 relaxations and searches for lower states under strain of the perfect supercell, in the DFT code, 4 runs (180 atoms): 57 to 122 s each on one H200.", "HSE06 relaxations and searches for lower states under strain, in the DFT code, 3 runs (178 atoms): 172 to 223 s each on one H200.", "DD-r²SCAN relaxation and search for lower states of the perfect supercell, in the DFT code (180 atoms): 60 s on one H100.", "DD-r²SCAN relaxation and search for lower states, in the DFT code, 3 runs (178 atoms): 44 to 52 s each on one H200.", "r²SCAN relaxation and search for lower states of the perfect supercell, in the DFT code (180 atoms): 416 s on 8 vCPUs (AMD EPYC).", "r²SCAN relaxation and search for lower states, in the DFT code, 3 runs (178 atoms): 193 to 1,069 s each on 8 vCPUs (AMD EPYC, Intel Xeon)."]}